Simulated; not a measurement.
{"material": "Fm-3m NiSi₂(110) on F-43m SiC(110)", "family": "metals on semiconductors and insulators", "design": {"substrate": "SiC", "film": "NiSi2", "fit": 1}, "method": "One abrupt interface between two stoichiometric slabs in vacuum, at 0 K, with the film strained to the substrate. Indices are on the axes of each space group's standard setting. Each crystal was relaxed beforehand in r²SCAN+rVV10 in VASP. The learned potential PET-MAD ranked its faces and endings, and with D3 chose the arrangement, and but for magnetic metals and some other magnets set the film's thinning and inner displacements and each slab's far face, which DFT holds as they are. r²SCAN+rVV10 in our DFT code (PAW, 480 eV, dipole correction) relaxed up to 6 Å on each side of the interface, and the same atoms of each slab alone, for up to three pairs of endings. The values are those of the pair with the highest work of separation less the cost of its two cuts, which is the potential's less what the bare slabs gain in DFT. Band edges are those of the unstrained bulk crystals in HSE06, plus any spin–orbit shift from r²SCAN in VASP, lined up by the atoms' potentials in each slab's middle, and followed to the interface along any field there.", "check_against_measurements": {"summary": "The barriers were compared with published measurements on 249 pairs, whatever face was measured and with a pair's two barriers related by its measured gap, and were 0.45 eV off for electrons and 0.53 for holes (root mean square), with the largest misses on wide gaps. Their differences between two substrates under one metal beat predicting none, though for electrons only narrowly without the gaps of over 5 eV, but those between two metals on one substrate didn't: they were 0.44 eV off against 0.38, though 70% of those measured at 0.2 eV or more had the right sign. The works were compared with those of 62 pairs, mostly from liquid drops on ceramics or glass and then raised by 28% (the median by which the solid metals' calculated surface energies exceed their liquids' measured surface tensions), and were 0.76 J/m² too high on average, most of all on nitrides, SiC and diamond, and their differences were worse than predicting none (1.04 against 0.54 J/m²). The dipole is unchecked. Where two metals' barriers were calculated to differ by 0.65 eV or more, the measured difference was typically a third of that, so a ranking of metals is the calculation's, and may not hold in real contacts. The 25 electron barriers that were calculated at 0.6 eV or less, with 1.5 eV or more for holes, were 0.5 eV too low on average. About a fifth of the library was added after this comparison: most of its magnets, ordered alloys and semimetals, every crystal of over 24 atoms, and those with Pr, Nd or a noble gas. Eleven electron barriers with those metals, seven of them Cr's, were then 0.77 eV off, or 0.43 without Cr on BN, which was 2.2 eV too low. Three more were stopped unfinished.", "properties": {"electron barrier": {"bar": "missed, with an error in a change of substrate of 0.63 eV, against a bar of 0.40 and 1.31 for predicting no change", "least_change_taken_as_resolved": "0.65 eV"}, "hole barrier": {"bar": "missed, with an error in a change of substrate of 0.80 eV, against a bar of 0.40 and 1.71 for predicting no change", "least_change_taken_as_resolved": "0.8 eV"}}, "failed": {"a barrier's change between two metals on one substrate": "an error of 0.44 eV, against a bar of 0.40 and 0.38 for predicting no change", "work of separation": "an error in a change of 1.04 J/m², against a bar of 0.45 and 0.54 for predicting no change"}}, "known_limit": "Against measurements of liquid metals on crystals with a gap, this method's works of separation did worse than predicting no change. They are those of ideal, clean faces, and can be many times the measured ones, above all on diamond, SiC and nitrides. Our DFT code often warns that a k-mesh, which is shifted off Γ, lacks the crystal's symmetry. For 107 bulk crystals with that warning, the HSE06 gaps were within 0.1 eV of VASP's. Its effect on the slabs is untested.", "warnings": ["Nothing tests how far the two crystals would react in time, or whether this interface could be grown. Other faces, endings or oxygen contents can give very different values."], "caution": "Some of these results are doubtful; see the notes after them.", "substrate": {"formula": "SiC", "space_group": "F-43m", "lattice_lengths_A": [4.35, 4.35, 4.35], "face": "(110)", "cells_in_the_ending": 1, "outer_planes_before_relaxing": "SiC, SiC at 1.5 Å", "on_the_relaxed_bare_face": "each element's outermost atom lies at a depth of 0.0 Å for C and 0.2 Å for Si", "hse06_gap_eV": 2.22, "r2scan_rvv10_gap_without_spin_orbit_coupling_eV": 1.68, "spin_orbit_coupling_included": false, "bare_ionisation_energy_eV": 6.72, "bare_electron_affinity_eV": 4.49}, "film": {"formula": "NiSi2", "space_group": "Fm-3m", "lattice_lengths_A": [5.375, 5.375, 5.375], "face": "(110)", "cells_in_the_ending": 1, "outer_planes_before_relaxing": "NiSi₂, NiSi₂ at 1.9 Å", "on_the_relaxed_bare_face": "each element's outermost atom lies at a depth of 0.0 Å for Si and 0.1 Å for Ni", "note": "The lattice lengths are the unstrained crystal's, and the bare levels the strained film's.", "bare_work_function_eV": 4.67}, "fit": "2 cells of NiSi₂(110) on 3 of SiC(110), with [001] along [1-1-2], in 40.1 Å² and 114 atoms; the film is strained by −0.9% and −0.9% in the plane and +0.9% along its normal", "values": {"electron_barrier_eV": 0.73, "hole_barrier_eV": 1.5, "work_of_separation_J_per_m2": 2.64, "shortest_distance_across_A": 1.91, "interface_dipole_eV": -0.55}, "standard_errors": {}, "definitions": {"electron_barrier_eV": "The substrate's conduction edge less the Fermi level.", "hole_barrier_eV": "The Fermi level less the substrate's valence edge.", "work_of_separation_J_per_m2": "The energy to part the interface into two relaxed slabs, with the film still strained.", "shortest_distance_across_A": "The shortest distance between an atom of the substrate and one of the film.", "interface_dipole_eV": "How far joining raises the film's levels against the substrate's, from where a common vacuum level puts them."}, "search": ["the learned potential PET-MAD, with D3's dispersion, relaxed 32 placings, and has a work of separation of 2.60 J/m² for this one", "SiC ends, before relaxing and in one cell of its face, in SiC, SiC at 1.5 Å", "NiSi₂ ends, before relaxing and in one cell of its face, in NiSi₂, NiSi₂ at 1.9 Å"], "other_endings": [], "bonding": "shortest distance across 1.91 Å (Si–C, the film's atom first); contacts within 1.17 times their covalent radii and 0.7 Å of both atoms' shortest: Si–C 5.0 per nm² at 1.91–1.94 Å, Ni–C 2.5 per nm² at 2.26 Å, Si–Si 7.5 per nm² at 2.31–2.48 Å, Ni–Si 5.0 per nm² at 2.32–2.55 Å", "structure": {"cell_A": [[3.076, 4.35, 0.0], [-6.152, 4.35, 0.0], [0.0, 0.0, 44.8]], "symbols": "Si C Si C Si C Si C Si C Si C Si C Si C Si C Si C Si C Si C Si C Si C Si C Si C Si C Si C Si C Si C Si C Si C Si C Si C Si C Si C Si C Si C Si C Si C Si C Si C Si C Si C Si C Si C Ni Si Si Ni Si Si Ni Si Si Ni Si Si Ni Si Si Ni Si Si Ni Si Si Ni Si Si Ni Si Si Ni Si Si Ni Si Si Ni Si Si Ni Si Si Ni Si Si", "substrate_atoms": 72, "positions_from_the_learned_potential_A": [[-1.54, 6.3, 7.5], [-3.08, 5.48, 7.27], [-3.08, 4.35, 8.74], [-4.62, 3.29, 8.77], [-1.54, 6.52, 10.34], [-3.08, 5.43, 10.32], [-3.08, 4.35, 11.86], [-4.62, 3.27, 11.86], [-1.54, 6.53, 13.4], [-3.08, 5.44, 13.4], [-3.08, 4.35, 14.94], [-1.54, 7.61, 14.94], [-1.54, 6.53, 16.47], [-3.08, 5.44, 16.47], [-3.08, 4.35, 18.01], [-1.54, 7.61, 18.01], [-1.54, 6.52, 19.53], [-3.08, 5.44, 19.55], [-3.09, 4.34, 21.08], [-1.55, 7.61, 21.04], [-1.54, 6.49, 22.53], [-3.1, 5.44, 22.61], [-3.11, 4.3, 24.13], [-1.54, 7.52, 24.04], [-4.62, 6.3, 7.5], [-0.0, 1.13, 7.27], [-0.0, 0.0, 8.74], [1.54, 3.29, 8.77], [-4.62, 6.52, 10.34], [-0.0, 1.08, 10.32], [-0.0, 0.0, 11.86], [1.54, 3.27, 11.86], [-4.61, 6.53, 13.4], [0.0, 1.09, 13.4], [-6.15, 4.35, 14.94], [1.54, 3.26, 14.94], [1.54, 2.18, 16.47], [0.0, 1.09, 16.47], [-6.15, 4.35, 18.01], [1.54, 3.26, 18.01], [-4.61, 6.53, 19.56], [0.0, 1.1, 19.55], [0.01, 0.02, 21.07], [1.55, 3.28, 21.1], [1.55, 2.23, 22.67], [0.04, 1.13, 22.62], [-6.07, 4.33, 24.07], [1.54, 3.44, 24.19], [-1.54, 1.95, 7.5], [-0.0, 5.48, 7.27], [-0.0, 4.35, 8.74], [-1.54, 3.29, 8.77], [-1.54, 2.17, 10.34], [-0.0, 5.43, 10.32], [-0.0, 4.35, 11.86], [-1.54, 3.27, 11.86], [-1.54, 2.18, 13.4], [0.0, 5.44, 13.4], [0.0, 4.35, 14.94], [-1.54, 3.26, 14.94], [-1.54, 2.18, 16.47], [0.0, 5.44, 16.47], [0.0, 4.35, 18.01], [-1.54, 3.26, 18.01], [-1.54, 2.18, 19.56], [-0.0, 5.43, 19.54], [0.0, 4.33, 21.07], [-1.55, 3.25, 21.11], [-1.54, 2.15, 22.68], [-0.01, 5.43, 22.57], [-0.12, 4.42, 24.16], [-1.55, 3.2, 24.22], [-0.47, 3.0, 37.42], [-1.18, 5.25, 37.53], [-2.82, 2.93, 37.53], [-0.47, 6.27, 35.47], [-1.23, 1.92, 35.62], [0.3, 4.09, 35.62], [-0.46, 3.0, 33.66], [-1.24, 5.17, 33.66], [-2.77, 3.01, 33.66], [-0.46, 6.27, 31.77], [-1.23, 1.92, 31.77], [0.3, 4.08, 31.77], [-0.45, 3.0, 29.86], [-1.23, 5.18, 29.86], [-2.76, 3.01, 29.89], [-0.45, 6.3, 28.04], [-1.23, 1.91, 27.96], [0.27, 4.1, 27.87], [-0.51, 2.91, 26.12], [-1.3, 6.14, 25.41], [-2.63, 3.14, 26.25], [-3.54, 5.18, 37.42], [1.89, 3.07, 37.53], [0.25, 0.75, 37.53], [2.61, 4.09, 35.47], [-4.31, 4.09, 35.62], [-2.77, 6.26, 35.62], [-3.54, 5.18, 33.66], [1.84, 3.0, 33.66], [0.31, 0.83, 33.66], [2.61, 4.09, 31.77], [-4.3, 4.1, 31.77], [-2.78, 6.26, 31.77], [-3.56, 5.19, 29.91], [1.85, 3.03, 29.82], [0.3, 0.82, 29.86], [2.62, 4.1, 27.93], [-4.25, 4.15, 27.97], [-2.71, 6.3, 28.05], [-3.3, 5.28, 26.2], [1.8, 2.89, 26.0], [0.47, 0.88, 26.17]], "relaxed_positions_A": [[-1.54, 6.3, 7.5], [-3.08, 5.48, 7.27], [-3.08, 4.35, 8.74], [-4.62, 3.29, 8.77], [-1.54, 6.52, 10.34], [-3.08, 5.43, 10.32], [-3.08, 4.35, 11.86], [-4.62, 3.27, 11.86], [-1.54, 6.53, 13.4], [-3.08, 5.44, 13.4], [-3.08, 4.35, 14.94], [-1.54, 7.61, 14.94], [-1.54, 6.53, 16.47], [-3.08, 5.44, 16.47], [-3.08, 4.35, 18.01], [-1.54, 7.61, 18.01], [-1.54, 6.52, 19.53], [-3.08, 5.43, 19.55], [-3.09, 4.34, 21.09], [-1.55, 7.61, 21.05], [-1.54, 6.49, 22.54], [-3.1, 5.44, 22.63], [-3.11, 4.32, 24.15], [-1.53, 7.52, 24.05], [-4.62, 6.3, 7.5], [-0.0, 1.13, 7.27], [-0.0, 0.0, 8.74], [1.54, 3.29, 8.77], [-4.62, 6.52, 10.34], [-0.0, 1.08, 10.32], [-0.0, 0.0, 11.86], [1.54, 3.27, 11.86], [-4.61, 6.53, 13.4], [0.0, 1.09, 13.4], [-6.15, 4.35, 14.94], [1.54, 3.26, 14.94], [1.54, 2.18, 16.47], [0.0, 1.09, 16.47], [-6.15, 4.35, 18.01], [1.54, 3.26, 18.01], [-4.61, 6.53, 19.56], [0.0, 1.1, 19.55], [0.01, 0.02, 21.08], [1.55, 3.28, 21.11], [1.55, 2.22, 22.68], [0.04, 1.12, 22.62], [-6.07, 4.33, 24.08], [1.55, 3.43, 24.2], [-1.54, 1.95, 7.5], [-0.0, 5.48, 7.27], [-0.0, 4.35, 8.74], [-1.54, 3.29, 8.77], [-1.54, 2.17, 10.34], [-0.0, 5.43, 10.32], [-0.0, 4.35, 11.86], [-1.54, 3.27, 11.86], [-1.54, 2.18, 13.4], [0.0, 5.44, 13.4], [0.0, 4.35, 14.94], [-1.54, 3.26, 14.94], [-1.54, 2.18, 16.47], [0.0, 5.44, 16.47], [0.0, 4.35, 18.01], [-1.54, 3.26, 18.01], [-1.54, 2.18, 19.56], [-0.0, 5.43, 19.54], [0.0, 4.33, 21.08], [-1.54, 3.25, 21.12], [-1.54, 2.14, 22.69], [-0.01, 5.42, 22.58], [-0.11, 4.41, 24.17], [-1.55, 3.21, 24.23], [-0.47, 3.03, 37.5], [-1.18, 5.27, 37.6], [-2.82, 2.95, 37.61], [-0.46, 6.29, 35.54], [-1.23, 1.94, 35.69], [0.3, 4.11, 35.7], [-0.46, 3.03, 33.74], [-1.24, 5.2, 33.73], [-2.77, 3.03, 33.73], [-0.46, 6.29, 31.84], [-1.23, 1.95, 31.84], [0.3, 4.11, 31.84], [-0.44, 3.02, 29.94], [-1.23, 5.19, 29.92], [-2.76, 3.04, 29.93], [-0.46, 6.3, 28.1], [-1.24, 1.92, 28.03], [0.28, 4.12, 27.94], [-0.5, 2.93, 26.22], [-1.3, 6.16, 25.41], [-2.63, 3.14, 26.28], [-3.54, 5.2, 37.5], [1.89, 3.1, 37.6], [0.25, 0.78, 37.61], [2.61, 4.12, 35.54], [-4.31, 4.12, 35.69], [-2.77, 6.29, 35.7], [-3.54, 5.2, 33.74], [1.84, 3.02, 33.73], [0.31, 0.86, 33.73], [2.61, 4.12, 31.84], [-4.3, 4.13, 31.84], [-2.78, 6.28, 31.84], [-3.56, 5.21, 29.99], [1.86, 3.05, 29.88], [0.3, 0.84, 29.91], [2.64, 4.12, 27.98], [-4.24, 4.16, 28.03], [-2.72, 6.32, 28.11], [-3.29, 5.28, 26.26], [1.78, 2.89, 26.01], [0.47, 0.89, 26.17]], "largest_force_eV_per_A": 0.024}, "notes_on_the_results": {"warnings": ["Alone, the slab of SiC has states deep in its gap, as a face that isn't fully reconstructed does. Its bare levels, the dipole and the work may therefore be far from a real surface's, and so may the line-up where the crystals hardly bond."]}, "run_times": ["structure search with the learned potential PET-MAD and D3 (114 atoms): 359 s on 16 vCPUs (AMD EPYC).", "r²SCAN+rVV10 potentials and edges of a bulk crystal in our DFT code (2 atoms): 6 s on 16 vCPUs (Intel Xeon).", "HSE06 band edges of a bulk crystal in our DFT code (2 atoms): 8 s on 16 vCPUs (Intel Xeon).", "r²SCAN+rVV10 relaxation of a slab in our DFT code, 3 runs (42 to 114 atoms): 46 to 191 s each on 16 vCPUs (Intel Xeon).", "r²SCAN+rVV10 single point of a slab in our DFT code, 3 runs (42 to 114 atoms): 30 to 203 s each on 16 vCPUs (AMD EPYC, Intel Xeon)."]}